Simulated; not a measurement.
{"formula": "GdRuO4", "space_group": "P-1", "property": "magnetic ordering temperature, exchange couplings and magnons", "method": {"name": "r²SCAN linear response, with a classical Monte Carlo", "program": "The DFT code and UppASD 6.0.2"}, "notes": ["These values belong to the calculated collinear order, which may well not be the real one, and another order would have others.", "The spins are turned slightly, with all the electrons free to relax, and the energy is mapped on E = −Σ J e·e over pairs of unit vectors, so a positive J favours parallel spins.", "The model leaves out anisotropy, which can hold a collinear order against a small gain.", "The Curie–Weiss temperature is much rougher than an ordering temperature, and can have the wrong sign where couplings compete.", "A coupling's neighbours are the number of such pairs that an atom of its first site has, on average.", "An element's sites are numbered as they come in the structure.", "The remaining notes are on the crystal's structure and ground state.", "r²SCAN can choose the wrong magnetic order, or give one to a crystal that really has none."], "caution": "The crystal's structure or ground state is in some doubt; see the notes after the results.", "structure": {"cell": {"a": 5.374, "b": 7.442, "c": 7.483, "alpha": 79.84, "beta": 87.45, "gamma": 89.53}, "sites": [["Gd", "2i", 0.2023, 0.4014, 0.3244], ["Gd", "2i", 0.2665, 0.8954, 0.3617], ["Ru", "2i", 0.2398, 0.2979, 0.834], ["Ru", "2i", 0.2814, 0.8019, 0.836], ["O", "2i", 0.0232, 0.8759, 0.67], ["O", "2i", 0.0425, 0.3269, 0.6136], ["O", "2i", 0.0871, 0.799, 0.0557], ["O", "2i", 0.1577, 0.5535, 0.8343], ["O", "2i", 0.3694, 0.0532, 0.8273], ["O", "2i", 0.3998, 0.2929, 0.0608], ["O", "2i", 0.4733, 0.629, 0.3095], ["O", "2i", 0.4988, 0.1771, 0.3889]], "relaxed_in": "r²SCAN", "starting_structure": "a guess, made by putting other elements into another crystal's structure, and relaxing or resizing it with learned potentials"}, "values": {"curie_temperature_K": null, "mean_field_temperature_K": null, "curie_weiss_temperature_K": -66, "model_keeps_the_order": false, "magnon_bandwidth_meV": null, "mean_spins_with_what_they_induce_μB": {"Gd2": 6.99, "Gd1": 6.98, "Ru1": 2.59, "Ru2": 2.6}, "chief_couplings": [{"pair": "Gd1–Ru1", "distance_Å": 3.36, "neighbours": 1, "spins": "half opposed", "J_meV": 1.8}, {"pair": "Gd1–Ru1", "distance_Å": 3.77, "neighbours": 1, "spins": "half opposed", "J_meV": -3.1}, {"pair": "Gd1–Ru1", "distance_Å": 3.77, "neighbours": 1, "spins": "half opposed", "J_meV": 0.9}, {"pair": "Gd1–Ru2", "distance_Å": 3.39, "neighbours": 1, "spins": "half opposed", "J_meV": 0.33}, {"pair": "Gd1–Ru2", "distance_Å": 3.42, "neighbours": 1, "spins": "half opposed", "J_meV": -2.1}, {"pair": "Gd2–Ru1", "distance_Å": 3.4, "neighbours": 1, "spins": "opposed", "J_meV": 1.5}, {"pair": "Gd2–Ru2", "distance_Å": 3.43, "neighbours": 1, "spins": "parallel", "J_meV": 2.1}, {"pair": "Gd2–Ru2", "distance_Å": 3.5, "neighbours": 1, "spins": "parallel", "J_meV": 2.4}, {"pair": "Ru1–Ru2", "distance_Å": 3.63, "neighbours": 2, "spins": "opposed", "J_meV": -32.9}, {"pair": "Ru1–Ru2", "distance_Å": 3.69, "neighbours": 1, "spins": "opposed", "J_meV": -26.5}, {"pair": "Ru1–Ru2", "distance_Å": 3.76, "neighbours": 1, "spins": "opposed", "J_meV": -18.9}, {"pair": "Ru1–Ru1", "distance_Å": 5.31, "neighbours": 1, "spins": "parallel", "J_meV": -3.9}, {"pair": "Ru1–Ru1", "distance_Å": 5.37, "neighbours": 2, "spins": "parallel", "J_meV": -3.9}]}, "ground_state": {"method": "r²SCAN", "program": "dft", "energy_above_hull_meV_per_atom": 0, "magnetic_order": "ferrimagnetic"}, "notes_on_the_results": {"notes": ["In this calculation it is an insulator. The moments on O7 (0.20 μB) and O1 (0.14 μB) count as induced, and not as spins. Induced moments are by Hirshfeld's partitioning.", "All of one atom's couplings add up to: Gd2 +2.30, Gd1 +0.53, Ru1 +101, Ru2 +106 meV. In such a sum each counts as positive where it favours this order. The model fades them out between 7 and 14 Å, and each sum is of the faded ones, though the chief couplings are given whole. In the model, parallel spins lie 58 meV per spin above this order, with the structure held.", "Cooled in UppASD, the model ends in another collinear order, 0.70 meV per spin below this order. That gain is 2.6% of the cooled state's energy. In that state the Gd2–Ru1 pairs at 3.40 Å that are opposed in this order have a mean cosine of +1.00, and the Gd2–Ru2 pairs at 3.43 Å that are parallel in this order have a mean cosine of −1.00.", "In a classical Monte Carlo (UppASD) the cooled state orders at 200 K, against 403 K in mean field. Since that state isn't the collinear order that was calculated, neither of its temperatures is given as a value. In one direction the order has next to no stiffness, so the Monte Carlo's figure depends much on the shape of the sample that was simulated, and isn't given as a value. In a ferrimagnet the Curie–Weiss temperature describes only the susceptibility far above the transition, and says little about the transition itself.", "The response is on a k-mesh of 90 points, with a smearing of 0.05 eV.", "With the same couplings, quantum spins that all had one S would have mean-field and Curie–Weiss temperatures (S + 1)/S times as large as these classical ones. But the model's moments differ in size, and if the real spins do too, no such factor holds.", "The remaining notes are on the crystal's structure and ground state.", "The crystal's relaxation began in space group P2_1/c with 24 atoms in the primitive cell, and didn't keep that symmetry.", "Without a U, the gap in r²SCAN of a compound with moments on an open d shell can be several times too narrow.", "The ground state leaves out spin–orbit coupling, which is strong on Ru, and can change or remove the moments, and with them the order and any gap."]}, "run_times": {"this_property": ["r²SCAN single point (24 atoms, 54 k-points, spin-polarised, light settings): 22 s on 16 vCPUs (AMD EPYC).", "r²SCAN single point with exchange couplings (24 atoms, 90 k-points, spin-polarised): 22 min on 16 vCPUs (Intel Xeon).", "UppASD, classical Heisenberg Monte Carlo temperature scan with the model's ground state (8 spins and 1,260 couplings per cell, supercells of some thousands of spins): 5.7 min on 2 vCPUs (AMD EPYC).", "Together these used 6.2 vCPU-hours."]}}